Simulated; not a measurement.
{"material": "Cmcm ZrGe₂(010) on I-42m Ag₂ZnSnS₄(001)", "family": "metals on semiconductors and insulators", "design": {"substrate": "Ag2ZnSnS4", "film": "ZrGe2", "fit": 1}, "method": "One abrupt interface between two stoichiometric slabs in vacuum, at 0 K, with the film strained to the substrate. Indices are on the axes of each space group's standard setting. Each crystal was relaxed beforehand in r²SCAN+rVV10 in VASP. The learned potential PET-MAD ranked its faces and endings, and with D3 chose the arrangement, and but for magnetic metals and some other magnets set the film's thinning and inner displacements and each slab's far face, which DFT holds as they are. r²SCAN+rVV10 in our DFT code (PAW, 480 eV, dipole correction) relaxed up to 6 Å on each side of the interface, and the same atoms of each slab alone, for up to three pairs of endings. The values are those of the pair with the highest work of separation less the cost of its two cuts, which is the potential's less what the bare slabs gain in DFT. Band edges are those of the unstrained bulk crystals in HSE06, plus any spin–orbit shift from r²SCAN in VASP, lined up by the atoms' potentials in each slab's middle, and followed to the interface along any field there.", "check_against_measurements": {"summary": "The barriers were compared with published measurements on 249 pairs, whatever face was measured and with a pair's two barriers related by its measured gap, and were 0.45 eV off for electrons and 0.53 for holes (root mean square), with the largest misses on wide gaps. Their differences between two substrates under one metal beat predicting none, though for electrons only narrowly without the gaps of over 5 eV, but those between two metals on one substrate didn't: they were 0.44 eV off against 0.38, though 70% of those measured at 0.2 eV or more had the right sign. The works were compared with those of 62 pairs, mostly from liquid drops on ceramics or glass and then raised by 28% (the median by which the solid metals' calculated surface energies exceed their liquids' measured surface tensions), and were 0.76 J/m² too high on average, most of all on nitrides, SiC and diamond, and their differences were worse than predicting none (1.04 against 0.54 J/m²). The dipole is unchecked. Where two metals' barriers were calculated to differ by 0.65 eV or more, the measured difference was typically a third of that, so a ranking of metals is the calculation's, and may not hold in real contacts. The 25 electron barriers that were calculated at 0.6 eV or less, with 1.5 eV or more for holes, were 0.5 eV too low on average. About a fifth of the library was added after this comparison: most of its magnets, ordered alloys and semimetals, every crystal of over 24 atoms, and those with Pr, Nd or a noble gas. Eleven electron barriers with those metals, seven of them Cr's, were then 0.77 eV off, or 0.43 without Cr on BN, which was 2.2 eV too low. Three more were stopped unfinished.", "properties": {"electron barrier": {"bar": "missed, with an error in a change of substrate of 0.63 eV, against a bar of 0.40 and 1.31 for predicting no change", "least_change_taken_as_resolved": "0.65 eV"}, "hole barrier": {"bar": "missed, with an error in a change of substrate of 0.80 eV, against a bar of 0.40 and 1.71 for predicting no change", "least_change_taken_as_resolved": "0.8 eV"}}, "failed": {"a barrier's change between two metals on one substrate": "an error of 0.44 eV, against a bar of 0.40 and 0.38 for predicting no change", "work of separation": "an error in a change of 1.04 J/m², against a bar of 0.45 and 0.54 for predicting no change"}}, "warnings": ["Nothing tests how far the two crystals would react in time, or whether this interface could be grown. Other faces, endings or oxygen contents can give very different values."], "caution": "Some of these results are doubtful; see the notes after them.", "substrate": {"formula": "Ag2ZnSnS4", "space_group": "I-42m", "lattice_lengths_A": [5.451, 5.451, 12.152], "face": "(001)", "cells_in_the_ending": 1, "outer_planes_before_relaxing": "Ag, S₂ at 1.6 Å (the cut goes through a plane of Ag₂, and leaves it partly filled, with Ag)", "on_the_relaxed_bare_face": "each element's outermost atom lies at a depth of 0.0 Å for Ag, 0.4 Å for S, 1.8 Å for Zn and 1.9 Å for Sn", "hse06_gap_eV": 1.32, "r2scan_rvv10_gap_without_spin_orbit_coupling_eV": 0.64, "spin_orbit_coupling_included": true, "bare_ionisation_energy_eV": 5.62, "bare_electron_affinity_eV": 4.3}, "film": {"formula": "ZrGe2", "space_group": "Cmcm", "lattice_lengths_A": [3.81, 15.131, 3.762], "face": "(010)", "cells_in_the_ending": 1, "outer_planes_before_relaxing": "Zr, Ge at 0.7 Å, Ge at 2.5 Å", "on_the_relaxed_bare_face": "each element's outermost atom lies at a depth of 0.0 Å for Ge and 0.6 Å for Zr", "note": "The lattice lengths are the unstrained crystal's, and the bare levels the strained film's.", "bare_work_function_eV": 3.9}, "fit": "2 cells of ZrGe₂(010) on 1 of Ag₂ZnSnS₄(001), with [10-1] along [100], in 29.7 Å² and 56 atoms; the film is strained by +2.4% and +1.2% in the plane and −1.2% along its normal", "values": {"electron_barrier_eV": 0.04, "hole_barrier_eV": 1.29, "work_of_separation_J_per_m2": 1.5, "shortest_distance_across_A": 2.53, "interface_dipole_eV": -0.43}, "standard_errors": {"electron_barrier_eV": 0.2, "hole_barrier_eV": 0.2, "interface_dipole_eV": 0.2}, "definitions": {"electron_barrier_eV": "The substrate's conduction edge less the Fermi level.", "hole_barrier_eV": "The Fermi level less the substrate's valence edge.", "work_of_separation_J_per_m2": "The energy to part the interface into two relaxed slabs, with the film still strained.", "shortest_distance_across_A": "The shortest distance between an atom of the substrate and one of the film.", "interface_dipole_eV": "How far joining raises the film's levels against the substrate's, from where a common vacuum level puts them.", "standard_errors": "Rough allowances for tied endings, a field in a slab, charge in r²SCAN's bands or a semimetal's gap on the k-mesh. They aren't statistical, and leave out the method's own error."}, "search": ["the learned potential PET-MAD, with D3's dispersion, relaxed 32 placings of 3 pairs of endings, and has a work of separation of 1.54 J/m² for this one", "Ag₂ZnSnS₄ ends, before relaxing and in one cell of its face, in Ag, S₂ at 1.6 Å (the cut goes through a plane of Ag₂, and leaves it partly filled, with Ag)", "ZrGe₂ ends, before relaxing and in one cell of its face, in Zr, Ge at 0.7 Å, Ge at 2.5 Å"], "other_endings": ["in the same DFT with ZrGe₂ ending in Ge, Zr at 0.7 Å, Ge₂ at 2.9 Å, which ranks 0.40 J/m² behind: electron barrier 0.03 eV, hole barrier 1.30 eV, dipole −0.06 eV and work of separation 1.15 J/m², with a bare work function of 4.27 eV for ZrGe₂ and Ge–Ag nearest across (its joined cell's furthest atom, of Ag, moved 0.97 Å; less sure, for charge in r²SCAN's own bands)", "in the same DFT with ZrGe₂ ending in Ge₂, Zr at 2.2 Å, Ge at 2.9 Å, which ranks 0.70 J/m² behind: electron barrier 0.82 eV, hole barrier 0.50 eV, dipole +0.10 eV and work of separation 0.92 J/m², with a bare work function of 5.22 eV for ZrGe₂ and Ge–Ag nearest across (its joined cell's furthest atom, of Ag, moved 0.18 Å)"], "bonding": "shortest distance across 2.53 Å (Ge–Ag, the film's atom first); contacts within 1.17 times their covalent radii and 0.7 Å of both atoms' shortest: Ge–Ag 3.4 per nm² at 2.53 Å, Zr–S 6.7 per nm² at 2.63 Å, Zr–Ag 3.4 per nm² at 3.22 Å", "structure": {"cell_A": [[5.451, 0.0, 0.0], [0.0, 5.451, 0.0], [0.0, 0.0, 50.4]], "symbols": "Ag S S Zn Sn S S Ag Ag S S Zn Sn S S Ag Ag S S Zn Sn S S Ag Ag S S Zn Sn S S Ag Ge Ge Zr Ge Ge Zr Ge Ge Zr Ge Ge Zr Ge Ge Zr Ge Ge Zr Ge Ge Zr Ge Ge Zr", "substrate_atoms": 32, "positions_from_the_learned_potential_A": [[2.72, 0.0, 6.81], [1.13, 1.62, 7.22], [4.31, 3.84, 7.21], [2.72, 2.73, 8.6], [5.45, 0.0, 8.66], [4.03, 1.4, 10.05], [1.42, 4.07, 10.05], [0.0, 2.73, 11.69], [2.73, 0.0, 11.69], [4.12, 4.12, 13.33], [1.33, 1.33, 13.33], [0.0, 0.0, 14.73], [2.73, 2.73, 14.73], [1.33, 4.12, 16.13], [4.12, 1.33, 16.13], [2.73, 0.0, 17.77], [0.0, 2.73, 17.77], [1.4, 1.4, 19.41], [4.05, 4.05, 19.41], [2.73, 2.73, 20.81], [0.0, 0.0, 20.81], [4.05, 1.4, 22.21], [1.4, 4.05, 22.21], [0.0, 2.73, 23.85], [2.73, 0.0, 23.85], [4.12, 4.11, 25.53], [1.28, 1.28, 25.47], [5.44, 0.01, 26.9], [2.66, 2.68, 26.91], [1.42, 4.27, 28.4], [4.21, 1.38, 28.39], [4.37, 4.0, 29.24], [0.16, 2.69, 43.59], [2.88, 2.68, 43.59], [4.24, 4.06, 41.31], [4.24, 1.33, 40.89], [2.88, 2.69, 39.03], [0.15, 2.69, 38.33], [1.52, 4.05, 36.15], [4.24, 4.05, 36.15], [2.93, 2.75, 34.01], [0.29, 2.55, 33.15], [4.22, 4.07, 31.74], [1.52, 4.07, 31.02], [2.88, 5.42, 43.59], [0.16, 5.41, 43.59], [1.51, 1.33, 41.31], [1.52, 4.06, 40.89], [0.15, 5.41, 39.03], [2.88, 5.41, 38.33], [4.24, 1.32, 36.15], [1.52, 1.33, 36.15], [0.09, 5.36, 34.01], [2.75, 0.09, 33.18], [1.45, 1.35, 30.88], [4.18, 1.34, 31.01]], "relaxed_positions_A": [[2.72, 0.0, 6.81], [1.13, 1.62, 7.22], [4.31, 3.84, 7.21], [2.72, 2.73, 8.6], [5.45, 0.0, 8.66], [4.03, 1.4, 10.05], [1.42, 4.07, 10.05], [0.0, 2.73, 11.69], [2.73, 0.0, 11.69], [4.12, 4.12, 13.33], [1.33, 1.33, 13.33], [0.0, 0.0, 14.73], [2.73, 2.73, 14.73], [1.33, 4.12, 16.13], [4.12, 1.33, 16.13], [2.73, 0.0, 17.77], [0.0, 2.73, 17.77], [1.4, 1.4, 19.41], [4.05, 4.05, 19.41], [2.73, 2.73, 20.81], [0.0, 0.0, 20.81], [4.05, 1.4, 22.21], [1.4, 4.05, 22.21], [0.0, 2.73, 23.85], [2.73, 0.0, 23.85], [4.1, 4.09, 25.55], [1.25, 1.24, 25.42], [5.46, -0.01, 26.89], [2.64, 2.61, 26.92], [1.48, 4.31, 28.43], [4.32, 1.42, 28.43], [4.31, 4.13, 29.2], [0.14, 2.71, 43.65], [2.86, 2.7, 43.65], [4.22, 4.07, 41.37], [4.22, 1.35, 40.95], [2.86, 2.7, 39.09], [0.14, 2.7, 38.39], [1.5, 4.06, 36.21], [4.23, 4.07, 36.21], [2.92, 2.76, 34.04], [0.23, 2.62, 33.24], [4.22, 4.09, 31.73], [1.5, 4.08, 31.05], [2.86, 5.43, 43.65], [0.14, 5.43, 43.65], [1.5, 1.35, 41.37], [1.5, 4.07, 40.95], [0.14, 5.43, 39.09], [2.86, 5.43, 38.39], [4.23, 1.34, 36.21], [1.5, 1.34, 36.21], [0.08, 5.38, 34.04], [2.77, 0.07, 33.26], [1.45, 1.35, 30.84], [4.18, 1.37, 31.05]], "largest_force_eV_per_A": 0.055}, "notes_on_the_results": {"known_limit": "Against measurements of liquid metals on crystals with a gap, this method's works of separation did worse than predicting no change. They are those of ideal, clean faces, and can be many times the measured ones, above all on diamond, SiC and nitrides. Our DFT code often warns that a k-mesh, which is shifted off Γ, lacks the crystal's symmetry. For 107 bulk crystals with that warning, the HSE06 gaps were within 0.1 eV of VASP's. Its effect on the slabs is untested. ", "warnings": ["Ag₂ZnSnS₄'s bare levels, and so the dipole, are those of its partly filled plane, and may be far from a real surface's. So may the line-up, where the crystals hardly bond.", "The Fermi level has reached r²SCAN's own conduction band, whose carriers hold it back, so the barriers are less sure. The edges are read just behind the relaxed atoms.", "The joined cell has rearranged, moving an atom of Ag in Ag₂ZnSnS₄ by 1.9 Å, and another search could end elsewhere."]}, "run_times": ["structure search with the learned potential PET-MAD and D3 (56 atoms): 84 s on 16 vCPUs (Intel Xeon).", "r²SCAN+rVV10 potentials and edges of a bulk crystal in our DFT code (8 atoms): 5 s on 16 vCPUs (AMD EPYC).", "HSE06 band edges of a bulk crystal in our DFT code (8 atoms): 12 s on 16 vCPUs (AMD EPYC).", "r²SCAN+rVV10 relaxation of a slab in our DFT code, 7 runs (24 to 56 atoms): 35 to 273 s each on 16 vCPUs (AMD EPYC, Intel Xeon).", "r²SCAN+rVV10 single point of a slab in our DFT code, 7 runs (24 to 56 atoms): 18 to 243 s each on 16 vCPUs (AMD EPYC, Intel Xeon)."]}